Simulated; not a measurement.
{"material": "P-3m1 La₂O₃(0001) on I-42d AgGaSe₂(110)", "family": "junctions of semiconductors and insulators", "design": {"substrate": "AgGaSe2", "film": "La2O3", "fit": 1}, "method": "One abrupt interface between two stoichiometric slabs in vacuum, at 0 K, with the film strained to the substrate. Each crystal was relaxed beforehand in r²SCAN+rVV10 in VASP. The learned potential PET-MAD ranked its faces and endings, and with D3 chose the arrangement, and but for a ferromagnet set the film's thinning and inner displacements and each slab's far face, which DFT holds as they are. r²SCAN+rVV10 in our DFT code (PAW, 480 eV, dipole correction) relaxed up to 6 Å on each side of the interface, and the same atoms of each slab alone, for up to three pairs of endings. The values are those of the pair with the highest work of separation less what its two cuts cost in the potential. Band edges are those of the unstrained bulk crystals in HSE06, plus any spin–orbit shift from r²SCAN in VASP, lined up by the atoms' potentials in each slab's middle, and followed to the interface along any field there.", "check_against_measurements": {"summary": "The valence offsets were compared with published measurements on 103 pairs, whatever face was measured, and the conduction offsets on 40, many of them derived from measured gaps. They were 0.91 and 0.93 eV off (root mean square). Half of the valence offsets were within 0.38 eV, but 19 missed by over 1 eV, and the worst by 3.9 eV. Sorted afterwards, those with a face that is said to be made neutral by a partly filled plane, or with a warning of a field, did no better than predicting no change, and those with a gap of over 6 eV were about 1.2 eV off. The work and the dipole are unchecked. About a fifth of the library was added after this comparison: most of its magnets, ordered alloys and semimetals, every crystal of over 24 atoms, and those with Pr, Nd or a noble gas.", "properties": {"valence offset": {"bar": "missed, with a mean error in a change of 0.92 eV, against a bar of 0.35 and 1.76 for predicting no change", "least_change_taken_as_resolved": "0.95 eV"}, "conduction offset": {"bar": "missed, with a mean error in a change of 0.70 eV, against a bar of 0.35 and 1.42 for predicting no change", "least_change_taken_as_resolved": "0.95 eV"}}}, "known_limit": "Our DFT code often warns that a k-mesh, which is shifted off Γ, lacks the crystal's symmetry. For 107 bulk crystals with that warning, the HSE06 gaps were within 0.1 eV of VASP's. Its effect on the slabs is untested.", "warnings": ["Nothing tests whether the two crystals would react, or whether this interface could be grown. Other faces, endings or oxygen contents can give very different values."], "caution": "Some of these results are doubtful; see the notes after them.", "substrate": {"formula": "AgGaSe2", "space_group": "I-42d", "lattice_lengths_A": [5.982, 5.982, 10.955], "face": "(110)", "cells_in_the_ending": 1, "outer_planes_before_relaxing": "AgGaSe₂, AgGaSe₂ at 2.2 Å", "hse06_gap_eV": 1.39, "spin_orbit_coupling_included": true, "bare_ionisation_energy_eV": 5.96, "bare_electron_affinity_eV": 4.58}, "film": {"formula": "La2O3", "space_group": "P-3m1", "lattice_lengths_A": [3.924, 3.924, 6.077], "face": "(0001)", "cells_in_the_ending": 1, "outer_planes_before_relaxing": "O, La at 0.7 Å, O at 2.1 Å", "hse06_gap_eV": 5.27, "spin_orbit_coupling_included": true, "bare_ionisation_energy_eV": 6.4, "bare_electron_affinity_eV": 1.13}, "fit": "7 cells of La₂O₃(0001) on 2 of AgGaSe₂(110), with [1-100] along [1-11], in 92.7 Å² and 193 atoms; the film is strained by +1.8% and −2.5% in the plane and +0.7% along its normal", "values": {"valence_offset_eV": -1.47, "conduction_offset_eV": 2.41, "work_of_separation_J_per_m2": 0.69, "shortest_distance_across_A": 1.87, "interface_dipole_eV": -1.03, "alignment": "straddling (type I), with the lower conduction edge in AgGaSe₂ and the higher valence edge in AgGaSe₂"}, "standard_errors": {}, "definitions": {"valence_offset_eV": "The film's valence edge less the substrate's.", "conduction_offset_eV": "The film's conduction edge less the substrate's.", "work_of_separation_J_per_m2": "The energy to part the interface into two relaxed slabs, with the film still strained.", "shortest_distance_across_A": "The shortest distance between an atom of the substrate and one of the film.", "interface_dipole_eV": "How far joining raises the film's levels against the substrate's, from where a common vacuum level puts them."}, "search": ["the learned potential PET-MAD, with D3's dispersion, relaxed 32 placings, and has a work of separation of 0.82 J/m² for this one", "AgGaSe₂ ends, before relaxing and in one cell of its face, in AgGaSe₂, AgGaSe₂ at 2.2 Å", "La₂O₃ ends, before relaxing and in one cell of its face, in O, La at 0.7 Å, O at 2.1 Å"], "other_endings": [], "bonding": "shortest distance across 1.87 Å (O–Ga, the film's atom first); contacts within 1.17 times their covalent radii and 0.7 Å of both atoms' shortest: O–Ga 2.2 per nm² at 1.87 Å, La–Se 7.6 per nm² at 3.16–3.81 Å, La–Ag 2.2 per nm² at 3.81–3.82 Å", "structure": {"cell_A": [[6.92, 0.0, 0.0], [3.42, 13.391, 0.0], [0.0, 0.0, 53.76]], "symbols": "Se Ag Ga Se Se Ag Ga Se Se Ag Ga Se Se Ag Ga Se Se Ag Ga Se Se Ag Ga Se Se Ag Ga Se Se Ag Ga Se Se Ag Ga Se Se Ag Ga Se Se Ag Ga Se Se Ag Ga Se Se Ag Ga Se Se Ag Ga Se Se Ag Ga Se Se Ag Ga Se Se Ag Ga Se Se Ag Ga Se Se Ag Ga Se Se Ag Ga Se Se Ag Ga Se Se Ag Ga Se O La O La O O La O La O O La O La O O La O La O O La O La O O La O La O O La O La O O La O La O O La O La O O La O La O O La O La O O La O La O O La O La O O La O La O O La O La O O La O La O O La O La O O La O La O O La O La O O La O La O O La O La O", "substrate_atoms": 88, "positions_from_the_learned_potential_A": [[2.89, 6.03, 6.56], [2.32, 3.78, 7.66], [6.45, 0.19, 7.67], [6.92, 2.49, 7.22], [6.27, 5.83, 9.12], [7.17, 13.24, 8.97], [6.02, 3.42, 9.23], [3.77, 2.53, 9.42], [7.19, 2.64, 11.22], [6.9, 0.01, 11.36], [2.58, 3.34, 11.35], [2.69, 5.75, 11.44], [3.59, 2.41, 13.33], [6.05, 3.35, 13.46], [3.46, 0.0, 13.46], [6.33, 5.96, 13.59], [2.87, 5.96, 15.44], [2.58, 3.35, 15.57], [6.92, 0.0, 15.57], [7.05, 2.41, 15.7], [6.17, 5.76, 17.56], [3.46, 0.0, 17.69], [6.05, 3.35, 17.69], [3.75, 2.61, 17.82], [7.21, 2.61, 19.67], [6.92, 0.0, 19.8], [2.58, 3.35, 19.8], [2.71, 5.76, 19.93], [3.59, 2.41, 21.79], [6.05, 3.35, 21.92], [3.46, 0.0, 21.92], [6.33, 5.96, 22.05], [2.88, 5.95, 23.91], [2.45, 3.33, 23.99], [0.0, 0.01, 24.02], [6.91, 2.42, 24.2], [6.14, 5.78, 26.05], [3.71, 0.02, 26.19], [5.77, 3.39, 26.11], [3.5, 2.63, 26.36], [6.88, 2.55, 28.05], [6.49, 0.02, 27.63], [2.24, 3.23, 28.37], [2.29, 5.66, 28.69], [8.06, 12.72, 6.56], [7.49, 10.48, 7.66], [4.7, 6.89, 7.67], [5.17, 9.19, 7.22], [4.52, 12.53, 9.12], [2.0, 6.54, 8.97], [4.27, 10.12, 9.23], [8.94, 9.23, 9.42], [5.44, 9.34, 11.22], [5.15, 6.71, 11.36], [7.75, 10.03, 11.35], [7.86, 12.45, 11.44], [8.76, 9.1, 13.33], [4.29, 10.04, 13.46], [8.63, 6.7, 13.46], [4.58, 12.66, 13.59], [8.04, 12.66, 15.44], [7.76, 10.04, 15.57], [5.17, 6.7, 15.57], [5.3, 9.1, 15.7], [4.42, 12.45, 17.56], [8.63, 6.7, 17.69], [4.29, 10.04, 17.69], [8.92, 9.31, 17.82], [5.46, 9.31, 19.67], [5.17, 6.7, 19.8], [7.76, 10.04, 19.8], [7.88, 12.45, 19.93], [8.76, 9.1, 21.79], [4.29, 10.04, 21.92], [8.63, 6.7, 21.92], [4.58, 12.66, 22.05], [8.07, 12.59, 23.9], [7.87, 9.96, 24.13], [5.18, 6.7, 24.03], [5.37, 9.1, 24.11], [4.61, 12.46, 25.91], [1.83, 6.53, 26.24], [4.42, 10.07, 26.08], [9.07, 9.21, 26.34], [5.55, 9.29, 28.04], [4.49, 6.78, 27.82], [7.9, 10.09, 28.24], [7.76, 12.46, 28.56], [2.74, 4.25, 47.2], [8.45, 6.16, 46.57], [7.43, 4.26, 45.02], [2.88, 4.26, 43.51], [1.67, 6.17, 42.83], [2.89, 4.26, 41.07], [1.68, 6.17, 40.4], [7.49, 4.26, 38.9], [2.91, 4.26, 37.39], [1.7, 6.17, 36.73], [2.94, 4.34, 34.95], [1.72, 6.18, 34.27], [7.47, 3.9, 32.73], [3.24, 4.27, 31.45], [1.9, 6.23, 31.84], [6.19, 6.16, 47.2], [4.98, 8.07, 46.57], [3.96, 6.17, 45.02], [6.33, 6.17, 43.51], [5.13, 8.08, 42.83], [6.35, 6.17, 41.07], [5.14, 8.08, 40.4], [4.02, 6.17, 38.9], [6.36, 6.17, 37.39], [5.15, 8.08, 36.73], [6.43, 6.17, 34.99], [5.19, 8.03, 34.27], [4.59, 6.03, 32.78], [6.46, 6.12, 31.3], [5.19, 7.9, 30.62], [6.18, 9.99, 47.2], [4.97, 11.9, 46.57], [3.95, 9.99, 45.02], [6.32, 9.99, 43.51], [5.12, 11.91, 42.83], [6.33, 10.0, 41.07], [5.13, 11.91, 40.4], [4.01, 9.99, 38.9], [6.35, 10.0, 37.39], [5.14, 11.91, 36.73], [6.27, 10.03, 34.99], [5.17, 11.95, 34.26], [3.7, 9.91, 32.41], [6.22, 9.95, 31.17], [5.01, 11.94, 30.62], [2.72, 8.07, 47.2], [8.44, 9.99, 46.57], [7.42, 8.08, 45.02], [2.87, 8.08, 43.51], [8.58, 9.99, 42.83], [2.88, 8.08, 41.07], [8.59, 9.99, 40.4], [7.48, 8.08, 38.9], [2.9, 8.08, 37.39], [8.61, 9.99, 36.73], [2.89, 8.09, 34.87], [8.51, 9.98, 34.21], [7.19, 8.4, 32.78], [2.99, 8.04, 31.05], [8.46, 9.66, 29.98], [2.75, 0.42, 47.2], [1.54, 2.33, 46.57], [0.52, 0.43, 45.02], [2.89, 0.43, 43.51], [1.68, 2.34, 42.83], [2.9, 0.43, 41.07], [1.7, 2.34, 40.4], [0.58, 0.43, 38.9], [2.92, 0.43, 37.39], [1.71, 2.34, 36.73], [2.98, 0.36, 34.97], [1.77, 2.35, 34.28], [1.19, 0.68, 32.63], [3.01, 0.35, 31.2], [2.32, 2.45, 30.07], [9.63, 11.9, 47.2], [5.01, 0.42, 46.57], [7.4, 11.91, 45.02], [9.78, 11.91, 43.51], [5.15, 0.43, 42.83], [9.79, 11.91, 41.07], [5.16, 0.43, 40.4], [7.46, 11.91, 38.9], [9.81, 11.91, 37.39], [5.18, 0.43, 36.73], [9.8, 11.94, 34.8], [5.16, 0.46, 34.19], [7.29, 11.64, 32.62], [9.76, 11.77, 31.02], [5.42, 0.43, 31.53], [6.2, 2.33, 47.2], [4.99, 4.25, 46.57], [3.97, 2.34, 45.02], [6.35, 2.34, 43.51], [5.14, 4.25, 42.83], [6.36, 2.34, 41.07], [5.15, 4.25, 40.4], [4.03, 2.34, 38.9], [6.38, 2.34, 37.39], [5.17, 4.25, 36.73], [6.38, 2.25, 34.96], [5.24, 4.21, 34.32], [3.91, 2.49, 32.89], [6.68, 2.36, 31.16], [5.37, 4.18, 30.65]], "relaxed_positions_A": [[2.89, 6.03, 6.56], [2.32, 3.78, 7.66], [6.45, 0.19, 7.67], [6.92, 2.49, 7.22], [6.27, 5.83, 9.12], [7.17, 13.24, 8.97], [6.02, 3.42, 9.23], [3.77, 2.53, 9.42], [7.19, 2.64, 11.22], [6.9, 0.01, 11.36], [2.58, 3.34, 11.35], [2.69, 5.75, 11.44], [3.59, 2.41, 13.33], [6.05, 3.35, 13.46], [3.46, 0.0, 13.46], [6.33, 5.96, 13.59], [2.87, 5.96, 15.44], [2.58, 3.35, 15.57], [6.92, 0.0, 15.57], [7.05, 2.41, 15.7], [6.17, 5.76, 17.56], [3.46, 0.0, 17.69], [6.05, 3.35, 17.69], [3.75, 2.61, 17.82], [7.21, 2.61, 19.67], [6.92, 0.0, 19.8], [2.58, 3.35, 19.8], [2.71, 5.76, 19.93], [3.59, 2.41, 21.79], [6.05, 3.35, 21.92], [3.46, 0.0, 21.92], [6.33, 5.96, 22.05], [2.88, 5.95, 23.9], [2.44, 3.32, 24.0], [0.0, 0.0, 24.02], [6.89, 2.41, 24.2], [6.12, 5.76, 26.06], [3.72, 0.01, 26.2], [5.76, 3.37, 26.12], [3.48, 2.63, 26.37], [6.87, 2.51, 28.04], [6.48, -0.03, 27.59], [2.21, 3.25, 28.37], [2.25, 5.66, 28.69], [8.06, 12.72, 6.56], [7.49, 10.48, 7.66], [4.7, 6.89, 7.67], [5.17, 9.19, 7.22], [4.52, 12.53, 9.12], [2.0, 6.54, 8.97], [4.27, 10.12, 9.23], [8.94, 9.23, 9.42], [5.44, 9.34, 11.22], [5.15, 6.71, 11.36], [7.75, 10.03, 11.35], [7.86, 12.45, 11.44], [8.76, 9.1, 13.33], [4.29, 10.04, 13.46], [8.63, 6.7, 13.46], [4.58, 12.66, 13.59], [8.04, 12.66, 15.44], [7.76, 10.04, 15.57], [5.17, 6.7, 15.57], [5.3, 9.1, 15.7], [4.42, 12.45, 17.56], [8.63, 6.7, 17.69], [4.29, 10.04, 17.69], [8.92, 9.31, 17.82], [5.46, 9.31, 19.67], [5.17, 6.7, 19.8], [7.76, 10.04, 19.8], [7.88, 12.45, 19.93], [8.76, 9.1, 21.79], [4.29, 10.04, 21.92], [8.63, 6.7, 21.92], [4.58, 12.66, 22.05], [8.07, 12.59, 23.89], [7.88, 9.95, 24.16], [5.18, 6.69, 24.04], [5.39, 9.09, 24.09], [4.63, 12.45, 25.9], [1.83, 6.51, 26.24], [4.47, 10.05, 26.1], [9.12, 9.21, 26.35], [5.61, 9.24, 28.02], [4.44, 6.78, 27.84], [7.94, 10.08, 28.25], [7.77, 12.44, 28.57], [2.74, 4.25, 47.21], [8.45, 6.16, 46.58], [7.43, 4.25, 45.03], [2.88, 4.25, 43.52], [1.68, 6.16, 42.84], [2.9, 4.26, 41.08], [1.69, 6.16, 40.41], [7.49, 4.25, 38.9], [2.91, 4.26, 37.4], [1.7, 6.17, 36.73], [2.94, 4.33, 34.94], [1.74, 6.18, 34.26], [7.51, 3.92, 32.74], [3.2, 4.28, 31.46], [1.87, 6.22, 31.8], [6.19, 6.16, 47.21], [4.99, 8.07, 46.58], [3.96, 6.17, 45.03], [6.34, 6.17, 43.52], [5.13, 8.08, 42.84], [6.35, 6.17, 41.08], [5.14, 8.08, 40.41], [4.02, 6.17, 38.9], [6.37, 6.17, 37.4], [5.16, 8.08, 36.73], [6.43, 6.18, 34.96], [5.2, 8.04, 34.27], [4.51, 6.06, 32.8], [6.45, 6.13, 31.32], [5.2, 7.92, 30.66], [6.18, 9.98, 47.21], [4.97, 11.9, 46.58], [3.95, 9.99, 45.03], [6.32, 9.99, 43.52], [5.12, 11.9, 42.84], [6.34, 9.99, 41.08], [5.13, 11.9, 40.41], [4.01, 9.99, 38.9], [6.36, 9.99, 37.4], [5.14, 11.9, 36.73], [6.28, 10.03, 34.98], [5.17, 11.94, 34.25], [3.78, 9.93, 32.46], [6.24, 9.97, 31.18], [5.03, 11.95, 30.65], [2.73, 8.07, 47.21], [8.44, 9.98, 46.58], [7.42, 8.08, 45.03], [2.87, 8.08, 43.52], [8.58, 9.99, 42.84], [2.88, 8.08, 41.08], [8.6, 9.99, 40.41], [7.48, 8.08, 38.9], [2.9, 8.08, 37.4], [8.61, 9.99, 36.73], [2.9, 8.09, 34.87], [8.52, 9.99, 34.23], [7.26, 8.39, 32.77], [2.99, 8.05, 31.13], [8.5, 9.67, 29.98], [2.75, 0.42, 47.21], [1.54, 2.33, 46.58], [0.52, 0.43, 45.03], [2.89, 0.43, 43.52], [1.69, 2.34, 42.84], [2.91, 0.43, 41.08], [1.7, 2.34, 40.41], [0.58, 0.43, 38.9], [2.92, 0.43, 37.4], [1.71, 2.34, 36.73], [2.98, 0.36, 34.96], [1.77, 2.34, 34.3], [1.13, 0.67, 32.63], [3.01, 0.38, 31.2], [2.29, 2.45, 30.06], [9.64, 11.9, 47.21], [5.01, 0.42, 46.58], [7.41, 11.91, 45.03], [9.78, 11.91, 43.52], [5.15, 0.43, 42.84], [9.79, 11.91, 41.08], [5.16, 0.43, 40.41], [7.47, 11.91, 38.9], [9.81, 11.91, 37.4], [5.18, 0.43, 36.73], [9.81, 11.94, 34.79], [5.17, 0.46, 34.18], [7.35, 11.66, 32.62], [9.78, 11.8, 31.08], [5.4, 0.45, 31.48], [6.2, 2.33, 47.21], [5.0, 4.24, 46.58], [3.98, 2.34, 45.03], [6.35, 2.34, 43.52], [5.14, 4.25, 42.84], [6.36, 2.34, 41.08], [5.15, 4.25, 40.41], [4.04, 2.34, 38.9], [6.38, 2.34, 37.4], [5.17, 4.25, 36.73], [6.37, 2.26, 34.95], [5.24, 4.22, 34.32], [3.92, 2.46, 32.87], [6.65, 2.37, 31.19], [5.36, 4.2, 30.69]], "largest_force_eV_per_A": 0.029}, "notes_on_the_results": {"warnings": ["The interface has rearranged, moving an atom of O in La₂O₃ by 1.2 Å. The work includes that, and another search could end elsewhere."]}, "run_times": ["structure search with the learned potential PET-MAD and D3 (193 atoms): 372 s on 16 vCPUs (AMD EPYC).", "r²SCAN+rVV10 potentials and edges of a bulk crystal in our DFT code, 2 runs (5 to 8 atoms): 6 to 7 s each on 16 vCPUs (AMD EPYC, Intel Xeon).", "HSE06 band edges of a bulk crystal in our DFT code, 2 runs (5 to 8 atoms): 7 to 15 s each on 16 vCPUs (AMD EPYC).", "r²SCAN+rVV10 relaxation of a slab in our DFT code, 3 runs (88 to 193 atoms): 182 to 2,319 s each on 16 vCPUs (AMD EPYC, Intel Xeon).", "r²SCAN+rVV10 single point of a slab in our DFT code, 3 runs (88 to 193 atoms): 119 to 486 s each on 16 vCPUs (AMD EPYC, Intel Xeon)."]}